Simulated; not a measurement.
{"formula": "YPdIn3", "space_group": "Pnma", "property": "orbital make-up of the electronic states", "method": {"name": "r²SCAN, with Löwdin's projections of the states", "program": "our DFT code", "known_error": "In our tests on 61 crystals, our DFT code and VASP agreed within 0.05 eV on a centre and 1 point on a share nine times in ten, but another choice of orbitals often changes a share by 10 to 60% of itself, and typically moves a centre by 0.1 eV, or by 0.3 for an early metal's d and 0.7 for a metal's p."}, "notes": ["Our DFT code projects the states on free atoms' orbitals, made orthogonal by Löwdin's method, and our own script averages over energy, so counts and shares are approximate.", "A shell's centre is the mean energy of the middle 80% of its filled states, over all its element's atoms, and its marks are the means around their 10% and 90% points. Its count includes its share of the bonds, so a formally empty shell has one too.", "Energies are from the Fermi level, and states are counted down to −12 eV, or −17 for Y 4d, In 5s and In 5p. A shell may have gaps between its marks, so its centre is a mean and needn't be a level. Weight in a distant band can pull a mark far out, and the centre too.", "Densities of states are of both spins, and are converged to about 5%, except beside narrow peaks and in dips. Those at the Fermi level are averaged over about 0.1 eV, so beside a steep edge they take in its tail.", "The rest of the states lies in shells that aren't named, such as most elements' outer s, or in no orbital, as between the atoms. Most metals' empty p shells aren't projected on, so their neighbours' counts and shares take in part of that weight.", "The d shell of Y is wide enough to take in part of the neighbours' states, so its weight in the filled states and at the Fermi level can be too high.", "These states are calculated without spin–orbit coupling, which would split In 5p."], "structure": {"cell": {"a": 8.968, "b": 4.411, "c": 11.585}, "sites": [["Y", "4c", 0.1961, 0.25, 0.0082], ["Pd", "4c", 0.1105, 0.25, 0.3573], ["In", "4c", 0.0616, 0.25, 0.589], ["In", "4c", 0.3531, 0.25, 0.7113], ["In", "4c", 0.4033, 0.25, 0.3135]], "relaxed_in": "r²SCAN", "starting_structure": "a guess, made by putting other elements into a known structure and scaling its cell"}, "values": {"filled_shells": {"Y 4d": {"electrons_per_atom": 2.0, "centre_eV": -1.98, "lower_mark_eV": -5.9, "upper_mark_eV": -0.2}, "Pd 4d": {"electrons_per_atom": 9.3, "centre_eV": -3.52, "lower_mark_eV": -4.7, "upper_mark_eV": -2.2}, "In 5s": {"electrons_per_atom": 1.1, "centre_eV": -5.85, "lower_mark_eV": -8.6, "upper_mark_eV": -1.9}, "In 5p": {"electrons_per_atom": 2.1, "centre_eV": -3.02, "lower_mark_eV": -7.1, "upper_mark_eV": -0.6}}, "states_at_the_fermi_level_per_eV_per_atom": 0.4, "mean_states_per_eV_per_atom_in_ranges_from_the_fermi_level": {"−1.5 to 0 eV": 0.5, "−0.3 to 0 eV": 0.46, "0 to 0.3 eV": 0.37, "0 to 1.5 eV": 0.36}, "shares_at_the_fermi_level_percent": {"In 5p": 43, "Y 4d": 38, "Pd 4d": 8, "In 5s": 6, "the rest": 4}, "states_at_the_fermi_level_per_eV_per_atom_of_its_element": {"Y 4d": 0.77, "Pd 4d": 0.16, "In 5s": 0.043, "In 5p": 0.29}}, "ground_state": {"method": "r²SCAN", "program": "our DFT code", "energy_above_hull_meV_per_atom": 52, "magnetic_order": "none"}, "notes_on_the_results": {"notes": ["Within 1.5 eV of the Fermi level the density of states, per eV and atom and averaged over about 0.1 eV, is highest (0.59) at −1.25 eV. Within 1.5 eV of the Fermi level it is lowest (0.32) at +0.75 eV."]}, "run_times": {"this_property": ["Our DFT code, r²SCAN single point with density of states (20 atoms, 96 k-points, 720-point k-mesh for the density of states): 78 s on 16 vCPUs (Intel Xeon)."]}}